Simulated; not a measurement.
{"series": "Light impurities in Zr, between the sites", "what_changes": "the guest", "about": "These values are gathered from the members' own records, and the series may have further members that aren't given here. A pair of members is compared in the methods that have both. The methods disagree on it if two put it in opposite orders, each by more than any stated margin, and it's otherwise too close to tell if one is within that margin. Signs are counted likewise. A percentage is null where the mean size is within the margin. Agreement between methods doesn't show that they're right.", "quantities": [{"quantity": "the static solution energy from the guest's element, in eV", "methods_and_checks": [{"for": ["H"], "about": "Calculated in VASP, in an ideal crystal, at r²SCAN's structures, which began from learned potentials' searches. The other methods are single points. A check against measurements of hydrogen in metals met our marks for the heats of solution, solubilities and vacancies' binding or dissociation energies."}, {"for": ["B", "C", "N", "O"], "about": "Calculated in VASP, in an ideal crystal, at r²SCAN's structures, which began from learned potentials' searches. The other methods are single points. A check against measurements of B, C, N or O in metals missed our marks for the heats of solution."}, {"for": ["F"], "about": "Calculated in VASP, in an ideal crystal, at r²SCAN's structures, which began from learned potentials' searches. The other methods are single points. We found no sound measurement for this sort of guest and host, so these values are unchecked."}], "members": [{"member": "H", "note": "The guest's element is taken as H₂ gas.", "r²SCAN": -0.55, "r²SCAN+rVV10": -0.58, "PBEsol": -0.57, "RPBE": -0.33}, {"member": "B", "note": "The guest's element is taken as α-rhombohedral B.", "r²SCAN": -0.63, "r²SCAN+rVV10": -0.61, "PBEsol": -0.45, "RPBE": -0.58}, {"member": "C", "note": "The guest's element is taken as diamond, which is not its standard state.", "r²SCAN": -1.98, "r²SCAN+rVV10": -1.96, "PBEsol": -1.69, "RPBE": -1.77}, {"member": "N", "note": "The guest's element is taken as N₂ gas.", "r²SCAN": -4.15, "r²SCAN+rVV10": -4.29, "PBEsol": -4.05, "RPBE": -3.34}, {"member": "O", "note": "The guest's element is taken as O₂ gas.", "r²SCAN": -6.03, "r²SCAN+rVV10": -6.17, "PBEsol": -5.77, "RPBE": -5.07}, {"member": "F", "note": "The guest's element is taken as F₂ gas.", "r²SCAN": -4.24, "r²SCAN+rVV10": -4.34, "PBEsol": -3.76, "RPBE": -3.3}], "agreement": {"margin": 0.03, "all methods": {"on_each_member's_sign": {"agree": 6, "disagree": 0}, "on_each_pair's_order": {"agree": 13, "disagree": 2}}, "r²SCAN+rVV10 against r²SCAN": {"on_each_member's_sign": {"agree": 6, "disagree": 0}, "on_each_pair's_order": {"agree": 14, "disagree": 0, "too_close_to_tell": 1}, "mean_difference": -0.0617, "mean_absolute_difference_as_percent_of_the_mean_size": 2.6, "mean_absolute_difference_in_changes_between_members_as_percent_of_their_mean_size": 3.3}, "PBEsol against r²SCAN": {"on_each_member's_sign": {"agree": 6, "disagree": 0}, "on_each_pair's_order": {"agree": 13, "disagree": 2}, "mean_difference": 0.215, "mean_absolute_difference_as_percent_of_the_mean_size": 7.6, "mean_absolute_difference_in_changes_between_members_as_percent_of_their_mean_size": 7.8}, "RPBE against r²SCAN": {"on_each_member's_sign": {"agree": 6, "disagree": 0}, "on_each_pair's_order": {"agree": 14, "disagree": 1}, "mean_difference": 0.532, "mean_absolute_difference_as_percent_of_the_mean_size": 18.1, "mean_absolute_difference_in_changes_between_members_as_percent_of_their_mean_size": 18.1}}}, {"quantity": "the static migration barrier in the easiest direction, in eV", "methods_and_checks": [{"for": ["H"], "about": "Calculated in VASP, in an ideal crystal, at r²SCAN's structures, which began from learned potentials' searches. The other methods are single points. A check against measurements of hydrogen in metals missed our marks for the activation energies."}, {"for": ["B", "C", "N", "O"], "about": "Calculated in VASP, in an ideal crystal, at r²SCAN's structures, which began from learned potentials' searches. The other methods are single points. A check against measurements of B, C, N or O in metals missed our marks for the diffusivities."}, {"for": ["F"], "about": "Calculated in VASP, in an ideal crystal, at r²SCAN's structures, which began from learned potentials' searches. The other methods are single points. We found no sound measurement for this sort of guest and host, so these values are unchecked."}], "members": [{"member": "H", "r²SCAN": 0.47, "r²SCAN+rVV10": 0.48, "PBEsol": 0.43, "RPBE": 0.42}, {"member": "B", "r²SCAN": 1.55, "r²SCAN+rVV10": 1.53, "PBEsol": 1.25, "RPBE": 1.47}, {"member": "C", "r²SCAN": 2.27, "r²SCAN+rVV10": 2.26, "PBEsol": 1.99, "RPBE": 2.15}, {"member": "N", "r²SCAN": 2.45, "r²SCAN+rVV10": 2.5, "PBEsol": 2.46, "RPBE": 2.23}, {"member": "O", "r²SCAN": 2.03, "r²SCAN+rVV10": 2.09, "PBEsol": 1.99, "RPBE": 1.73}, {"member": "F", "r²SCAN": 1.33, "r²SCAN+rVV10": 1.38, "PBEsol": 1.21, "RPBE": 1.06}], "agreement": {"margin": 0.03, "all methods": {"on_each_member's_sign": {"agree": 6, "disagree": 0}, "on_each_pair's_order": {"agree": 14, "disagree": 0, "too_close_to_tell": 1}}, "r²SCAN+rVV10 against r²SCAN": {"on_each_member's_sign": {"agree": 6, "disagree": 0}, "on_each_pair's_order": {"agree": 15, "disagree": 0}, "mean_difference": 0.0233, "mean_absolute_difference_as_percent_of_the_mean_size": 2.0, "mean_absolute_difference_in_changes_between_members_as_percent_of_their_mean_size": 4.7}, "PBEsol against r²SCAN": {"on_each_member's_sign": {"agree": 6, "disagree": 0}, "on_each_pair's_order": {"agree": 14, "disagree": 0, "too_close_to_tell": 1}, "mean_difference": -0.128, "mean_absolute_difference_as_percent_of_the_mean_size": 7.8, "mean_absolute_difference_in_changes_between_members_as_percent_of_their_mean_size": 17.8}, "RPBE against r²SCAN": {"on_each_member's_sign": {"agree": 6, "disagree": 0}, "on_each_pair's_order": {"agree": 15, "disagree": 0}, "mean_difference": -0.173, "mean_absolute_difference_as_percent_of_the_mean_size": 10.3, "mean_absolute_difference_in_changes_between_members_as_percent_of_their_mean_size": 14.5}}}, {"quantity": "log₁₀ of a lone interstitial's diffusivity in m²/s, in the fastest direction at 400 °C, by transition-state theory with the guest's own vibrations", "methods_and_checks": [{"for": ["H"], "about": "Calculated in VASP, in an ideal crystal, at r²SCAN's structures, which began from learned potentials' searches. The other methods are single points. A check against measurements of hydrogen in metals missed our marks for the activation energies."}, {"for": ["B", "C", "N", "O"], "about": "Calculated in VASP, in an ideal crystal, at r²SCAN's structures, which began from learned potentials' searches. The other methods are single points. A check against measurements of B, C, N or O in metals missed our marks for the diffusivities."}, {"for": ["F"], "about": "Calculated in VASP, in an ideal crystal, at r²SCAN's structures, which began from learned potentials' searches. The other methods are single points. We found no sound measurement for this sort of guest and host, so these values are unchecked."}], "members": [{"member": "H", "r²SCAN": -9.7, "r²SCAN+rVV10": -9.8, "PBEsol": -9.7, "RPBE": -9.2}, {"member": "B", "r²SCAN": -17.1, "r²SCAN+rVV10": -17.0, "PBEsol": -14.9, "RPBE": -16.5}, {"member": "C", "r²SCAN": -22.7, "r²SCAN+rVV10": -22.7, "PBEsol": -20.7, "RPBE": -21.8}, {"member": "N", "r²SCAN": -24.4, "r²SCAN+rVV10": -24.7, "PBEsol": -24.4, "RPBE": -22.6}, {"member": "O", "r²SCAN": -21.3, "r²SCAN+rVV10": -21.8, "PBEsol": -21.0, "RPBE": -19.1}, {"member": "F", "r²SCAN": -16.3, "r²SCAN+rVV10": -16.7, "PBEsol": -15.4, "RPBE": -14.3}], "agreement": {"margin": 0.3, "all methods": {"on_each_member's_sign": {"agree": 6, "disagree": 0}, "on_each_pair's_order": {"agree": 13, "disagree": 1, "too_close_to_tell": 1}}, "r²SCAN+rVV10 against r²SCAN": {"on_each_member's_sign": {"agree": 6, "disagree": 0}, "on_each_pair's_order": {"agree": 14, "disagree": 0, "too_close_to_tell": 1}, "mean_difference": -0.2, "mean_absolute_difference_as_percent_of_the_mean_size": 1.3, "mean_absolute_difference_in_changes_between_members_as_percent_of_their_mean_size": 4.5}, "PBEsol against r²SCAN": {"on_each_member's_sign": {"agree": 6, "disagree": 0}, "on_each_pair's_order": {"agree": 13, "disagree": 1, "too_close_to_tell": 1}, "mean_difference": 0.9, "mean_absolute_difference_as_percent_of_the_mean_size": 4.8, "mean_absolute_difference_in_changes_between_members_as_percent_of_their_mean_size": 18.2}, "RPBE against r²SCAN": {"on_each_member's_sign": {"agree": 6, "disagree": 0}, "on_each_pair's_order": {"agree": 15, "disagree": 0}, "mean_difference": 1.33, "mean_absolute_difference_as_percent_of_the_mean_size": 7.2, "mean_absolute_difference_in_changes_between_members_as_percent_of_their_mean_size": 14.0}}}]}